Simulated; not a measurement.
{"property": "nucleation of a metal on a surface: a small cluster, flat against heaped", "metal": "Cu", "atoms": 3, "substrate": "Ir(111)", "series": ["Cu clusters on Ir(111), by the number of atoms", "Clusters of 3 atoms on Ir(111), by the metal", "Clusters of 3 Cu atoms, by the substrate"], "slab": "The slab was cut from the bulk crystal, and its lowest 32 atoms are held. Its cell has 64 atoms.", "method": "Plane-wave PAW DFT, with a dipole correction, a 3×3 k-mesh and 0.15 eV of Gaussian smearing, from which the energies are extrapolated to none. r²SCAN+rVV10 (cutoff 570 eV) chose the structures. RPBE (420 eV) and PBEsol (420 eV) relaxed those again wherever they give a value, with no wider search. Each of these has its own lattice constant. In the DFT code each final energy had a search for lower electronic states with collinear spins, which doesn't try every magnetic order. There is no spin–orbit, zero-point or thermal term, and no vibrations were calculated. The free atom is in each method's lowest state, which needn't be the real atom's.", "search": "The learned potentials PET-MAD-S v1.6.0 and PET-OMat-S v1.0.0 (with D3) relaxed 200 random, grown and altered starts, and any that split or came within 4.3 Å of its periodic image was dropped. r²SCAN+rVV10 at 450 eV on a 2×2 k-mesh shifted off Γ began to relax 10 of their low structures, and went on with 6, of which 3 had the full settings. A potential also chose some of the relaxations' steps, but every structure here ends on DFT's own forces (at most 0.06 eV/Å, or 0.08 in the other relaxed methods).", "definitions": "A cluster is heaped if an atom sits on top of others, or stands over 1.2 Å above one and clearly further from the slab, so an upright one counts. Any other is called flat, and can be tilted, puckered or even three-dimensional. Either may be a saddle. One under which a bond of the slab has parted counts apart, as reacted. Reactions, alloying and defects weren't searched for. But for their difference, the energies are of the lower of flat and heaped, and a positive binding is a gain.", "known_errors": "This method missed our own marks against measurements. In r²SCAN+rVV10, dimers' binding on metals had a median error of 47% (0.09 eV; always guessing the measured median gives 34%), too strong in 6 of 14, with the right sign in 10 of 11 changes over 0.1 eV. Lone atoms' binding, nearly all on metals, had a median error of 26% (0.53 eV; always guessing the measured median gives 15%), too strong in 21 of 26, with the right sign in 48 of 62 changes over 0.1 eV. Whether the flat cluster of six is the lower gave the observed wetting in 50 of 59 pairs, and wrongly said 'wets' in 9 and 'does not wet' in 0, while guessing that metals alone are wetted gets 50. No nitride, silica or passivated face was among these. A search of twice the effort from another seed, on 25 random pairs of this sort, ended over 0.1 eV lower for 8 of 129 structures and as much higher for 1 (by at most 1.2 eV, or 11% of that one's binding against free atoms). It found 6 forms that the first hadn't, and missed 3. With a denser mesh (and a metal one layer thicker) or a wider sheet, the binding per atom of 12 clusters of four against free atoms moved by at most 0.09 eV (2%). Heaped less flat moved by at most 0.11 eV (10% of its mean size), but for one case whose new search missed the lowest heap, by 2.0 eV.", "energies_eV": {"heaped less flat, for the whole cluster (positive if flat is lower)": {"r²SCAN+rVV10": 1.54, "RPBE": 1.06, "PBEsol": 1.48}, "binding per atom, against lone adatoms": {"r²SCAN+rVV10": 0.2, "RPBE": 0.14, "PBEsol": 0.2}, "binding of the last atom, against a lone adatom": {"r²SCAN+rVV10": 0.44, "RPBE": 0.31, "PBEsol": 0.43}, "energy per atom over the bulk metal": {"r²SCAN+rVV10": 0.28, "RPBE": 0.15, "PBEsol": 0.29}, "binding per atom, against free atoms": {"r²SCAN+rVV10": 3.86, "RPBE": 2.88, "PBEsol": 3.79}}, "agreement_on_the_sign": {"heaped less flat, for the whole cluster (positive if flat is lower)": "all 3 methods agree", "binding per atom, against lone adatoms": "all 3 methods agree"}, "structures_in_r²SCAN+rVV10": {"surface_cell_ang": [[10.84, 0.0], [5.42, 9.39]], "flat": {"shape": "planar", "raised_atoms": 0, "distances_between_neighbours_ang": [2.52, 2.52, 2.52], "each_atom's_nearest_in_the_slab_ang": ["Ir 2.50, Ir 2.51, Ir 2.59", "Ir 2.51, Ir 2.51, Ir 2.59", "Ir 2.51, Ir 2.51, Ir 2.59"], "heights_over_the_clean_slab's_highest_atom_but_H_ang": [1.99, 1.99, 1.99], "largest_move_of_a_slab_atom_but_H_ang": 0.07, "bader_charge_e": 0.61, "atoms'_Hirshfeld_moments_muB": [0.0, 0.0, 0.0], "moment_of_the_cell_muB": 0.0, "work_function_eV": 4.68, "binding_within_the_cluster_lifted_off_and_frozen_eV": 3.58, "binding_of_that_frozen_cluster_to_the_slab_eV": 7.99, "distance_to_its_periodic_image_ang": 8.3, "atoms_from_its_middle_ang": ["Cu 1.26 -0.73 0.00", "Cu -1.26 -0.73 0.00", "Cu 0.00 1.46 0.00"], "nearest_slab_atoms_ang": ["Ir 1.41 0.81 -1.97", "Ir -1.41 0.81 -1.97", "Ir 0.00 -1.63 -1.97", "Ir -2.73 -1.58 -1.96", "Ir 0.00 3.16 -1.96", "Ir 2.73 -1.58 -1.96"]}, "heaped": {"shape": "planar", "raised_atoms": 1, "distances_between_neighbours_ang": [2.31, 2.31, 2.53], "each_atom's_nearest_in_the_slab_ang": ["Ir 4.05", "Ir 2.51, Ir 2.56, Ir 2.57", "Ir 2.51, Ir 2.56, Ir 2.57"], "heights_over_the_clean_slab's_highest_atom_but_H_ang": [3.92, 2.0, 2.0], "largest_move_of_a_slab_atom_but_H_ang": 0.04, "bader_charge_e": 0.43, "atoms'_Hirshfeld_moments_muB": [0.0, 0.0, 0.0], "moment_of_the_cell_muB": 0.0, "work_function_eV": 4.7, "binding_within_the_cluster_lifted_off_and_frozen_eV": 3.93, "binding_of_that_frozen_cluster_to_the_slab_eV": 6.1, "distance_to_its_periodic_image_ang": 8.3, "atoms_from_its_middle_ang": ["Cu 0.00 0.11 1.28", "Cu 1.27 -0.05 -0.64", "Cu -1.27 -0.06 -0.64"], "nearest_slab_atoms_ang": ["Ir 0.00 -0.86 -2.65", "Ir 1.37 1.56 -2.63", "Ir -1.37 1.56 -2.63", "Ir 2.72 -0.82 -2.61", "Ir -2.73 -0.82 -2.61"]}}, "lone_adatom": {"binding_against_the_free_atom_eV": {"r²SCAN+rVV10": 3.66, "RPBE": 2.75, "PBEsol": 3.59}, "in_r²SCAN+rVV10": {"each_atom's_nearest_in_the_slab_ang": ["Ir 2.49, Ir 2.49, Ir 2.49"], "heights_over_the_clean_slab's_highest_atom_but_H_ang": [1.93], "largest_move_of_a_slab_atom_but_H_ang": 0.04, "bader_charge_e": 0.3, "atoms'_Hirshfeld_moments_muB": [0.0], "moment_of_the_cell_muB": 0.0, "work_function_eV": 5.02}}, "free_atom's_unpaired_electrons": {"r²SCAN+rVV10": 1.0, "RPBE": 1.0, "PBEsol": 1.0}, "bulk_metal_cohesive_energy_eV": {"r²SCAN+rVV10": 4.14, "RPBE": 3.04, "PBEsol": 4.08}, "clean_slab_in_r²SCAN+rVV10": {"work_function_eV": 5.57}, "other_runs": "Those of the lone adatom, the clean slab and the other references are in this pair's record of two atoms, and each smaller cluster's in its own.", "run_times": ["search for a cluster's structures on the learned potential PET-MAD-S v1.6.0 (67 atoms): 579 s on 8 vCPUs (AMD EPYC).", "search for a cluster's structures on the learned potential PET-OMat-S v1.0.0 (67 atoms): 88 s on 8 vCPUs (Intel Xeon).", "r²SCAN+rVV10 points of a first look at a cluster (first steps chosen on PET-MAD-S v1.6.0, corrected to them), in the DFT code, 3 runs (67 atoms): 76 to 89 s each on 8 vCPUs (AMD EPYC).", "r²SCAN+rVV10 points of a first look at a cluster (first steps chosen on PET-OMat-S v1.0.0, corrected to them), in the DFT code, 7 runs (67 atoms): 71 to 99 s each on 8 vCPUs (AMD EPYC).", "r²SCAN+rVV10 points that relax a cluster (first steps chosen on PET-OMat-S v1.0.0, corrected to them), in the DFT code (67 atoms): 99 s on 8 vCPUs (AMD EPYC).", "r²SCAN+rVV10 points that relax a cluster, with the search for lower states (first steps chosen on PET-MAD-S v1.6.0, corrected to them), in the DFT code (67 atoms): 644 s on 16 vCPUs (AMD EPYC).", "r²SCAN+rVV10 points that relax a cluster, with the search for lower states (first steps chosen on PET-OMat-S v1.0.0, corrected to them), in the DFT code, 2 runs (67 atoms): 628 to 653 s each on 16 vCPUs (AMD EPYC).", "RPBE points that relax a cluster, with the search for lower states (first steps chosen on PET-MAD-S v1.6.0, corrected to them), in the DFT code (67 atoms): 449 s on 16 vCPUs (Intel Xeon).", "PBEsol points that relax a cluster, with the search for lower states (first steps chosen on PET-MAD-S v1.6.0, corrected to them), in the DFT code (67 atoms): 266 s on 16 vCPUs (AMD EPYC).", "r²SCAN+rVV10 single points of a cluster lifted off its slab, with the search for lower states, in the DFT code, 2 runs (3 atoms): 44 to 94 s each on 8 vCPUs (AMD EPYC).", "RPBE points that relax a cluster, with the search for lower states (first steps chosen on PET-OMat-S v1.0.0, corrected to them), in the DFT code (67 atoms): 389 s on 16 vCPUs (Intel Xeon).", "PBEsol points that relax a cluster, with the search for lower states (first steps chosen on PET-OMat-S v1.0.0, corrected to them), in the DFT code (67 atoms): 509 s on 16 vCPUs (Intel Xeon)."]}